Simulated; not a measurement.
{"formula": "Sc5Pt2As", "space_group": "I4/mcm", "property": "Bader charges", "method": {"name": "r²SCAN, with Bader's analysis of the density", "program": "our DFT code", "known_error": "In our tests on over 100 crystals, our DFT code's and VASP's mean charges of an element differed by 0.01 e in the median, and by about 0.3 e at most, in perchlorates, where our DFT code's match a calculation with all the electrons."}, "notes": ["Sites are numbered by element in the order of the structure's list, and are given only where an element's atoms differ by 0.05 e or more.", "A Bader charge is not an oxidation state: in a salt it's usually smaller, and in an alloy it also counts how the atoms share the space.", "Our own script averages the atoms' charges, and gives any maximum of the density on a bond between two like atoms of a non-metal or metalloid to those atoms.", "Electrons between the atoms, as in an electride, count as an atom's unless the density has a maximum there.", "The values leave out spin–orbit coupling."], "structure": {"cell": {"a": 6.955, "c": 13.246}, "sites": [["Sc", "4c", 0, 0, 0], ["Sc", "16l", 0.159, 0.659, 0.1478], ["Pt", "8h", 0.3592, 0.8592, 0], ["As", "4a", 0, 0, 0.25]], "relaxed_in": "r²SCAN", "starting_structure": "a guess, made by putting other elements into a structure that a learned potential had relaxed, and scaling its cell"}, "values": {"mean_charges_e": {"Sc": 1.44, "Pt": -2.38, "As": -2.17}, "charges_of_unlike_sites_e": {"Sc1": 1.52, "Sc2": 1.42}, "mean_basin_volumes_Å3": {"Sc": 12.7, "Pt": 30.4, "As": 33.6}, "electrons_outside_the_atoms_per_formula_unit": 0.27}, "ground_state": {"method": "r²SCAN", "program": "our DFT code", "energy_above_hull_meV_per_atom": 86, "magnetic_order": "none"}, "notes_on_the_results": {"notes": ["The density has maxima away from the nuclei, whose 0.27 electrons per formula unit belong to no atom."]}, "run_times": {"this_property": ["Our DFT code, r²SCAN single point with Bader charges (16 atoms, 288 k-points): 83 s on 4 vCPUs (Intel Xeon)."]}}